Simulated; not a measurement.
{"material": "Fm-3m Au(111) on Pnna SnWO₄(010)", "family": "metals on semiconductors and insulators", "design": {"substrate": "SnWO4", "film": "Au", "fit": 1}, "method": "One abrupt interface between two stoichiometric slabs in vacuum, at 0 K, with the film strained to the substrate. Indices are on the axes of each space group's standard setting. Each crystal was relaxed beforehand in r²SCAN+rVV10 in VASP. The learned potential PET-MAD ranked its faces and endings, and with D3 chose the arrangement, and but for magnetic metals and some other magnets set the film's thinning and inner displacements and each slab's far face, which DFT holds as they are. r²SCAN+rVV10 in our DFT code (PAW, 480 eV, dipole correction) relaxed up to 6 Å on each side of the interface, and the same atoms of each slab alone, for up to three pairs of endings. The values are those of the pair with the highest work of separation less the cost of its two cuts, which is the potential's less what the bare slabs gain in DFT. Band edges are those of the unstrained bulk crystals in HSE06, plus any spin–orbit shift from r²SCAN in VASP, lined up by the atoms' potentials in each slab's middle, and followed to the interface along any field there.", "check_against_measurements": {"summary": "The barriers were compared with published measurements on 249 pairs, whatever face was measured and with a pair's two barriers related by its measured gap, and were 0.45 eV off for electrons and 0.53 for holes (root mean square), with the largest misses on wide gaps. Their differences between two substrates under one metal beat predicting none, though for electrons only narrowly without the gaps of over 5 eV, but those between two metals on one substrate didn't: they were 0.44 eV off against 0.38, though 70% of those measured at 0.2 eV or more had the right sign. The works were compared with those of 62 pairs, mostly from liquid drops on ceramics or glass and then raised by 28% (the median by which the solid metals' calculated surface energies exceed their liquids' measured surface tensions), and were 0.76 J/m² too high on average, most of all on nitrides, SiC and diamond, and their differences were worse than predicting none (1.04 against 0.54 J/m²). The dipole is unchecked. Where two metals' barriers were calculated to differ by 0.65 eV or more, the measured difference was typically a third of that, so a ranking of metals is the calculation's, and may not hold in real contacts. The 25 electron barriers that were calculated at 0.6 eV or less, with 1.5 eV or more for holes, were 0.5 eV too low on average. About a fifth of the library was added after this comparison: most of its magnets, ordered alloys and semimetals, every crystal of over 24 atoms, and those with Pr, Nd or a noble gas. Eleven electron barriers with those metals, seven of them Cr's, were then 0.77 eV off, or 0.43 without Cr on BN, which was 2.2 eV too low. Three more were stopped unfinished.", "properties": {"electron barrier": {"bar": "missed, with an error in a change of substrate of 0.63 eV, against a bar of 0.40 and 1.31 for predicting no change", "least_change_taken_as_resolved": "0.65 eV"}, "hole barrier": {"bar": "missed, with an error in a change of substrate of 0.80 eV, against a bar of 0.40 and 1.71 for predicting no change", "least_change_taken_as_resolved": "0.8 eV"}}, "failed": {"a barrier's change between two metals on one substrate": "an error of 0.44 eV, against a bar of 0.40 and 0.38 for predicting no change", "work of separation": "an error in a change of 1.04 J/m², against a bar of 0.45 and 0.54 for predicting no change"}}, "warnings": ["Nothing tests how far the two crystals would react in time, or whether this interface could be grown. Other faces, endings or oxygen contents can give very different values."], "caution": "Some of these results are doubtful; see the notes after them.", "substrate": {"formula": "SnWO4", "space_group": "Pnna", "lattice_lengths_A": [5.564, 11.667, 4.98], "face": "(010)", "cells_in_the_ending": 1, "outer_planes_before_relaxing": "Sn, O₂ at 1.2 Å, O₂ at 2.4 Å, W₂ at 2.9 Å (the cut goes through a plane of Sn₂, and leaves it partly filled, with Sn)", "on_the_relaxed_bare_face": "each element's outermost atom lies at a depth of 0.0 Å for Sn, 0.8 Å for O and 2.5 Å for W", "hse06_gap_eV": 1.78, "r2scan_rvv10_gap_without_spin_orbit_coupling_eV": 1.25, "spin_orbit_coupling_included": true, "bare_ionisation_energy_eV": 5.54, "bare_electron_affinity_eV": 3.76}, "film": {"formula": "Au", "space_group": "Fm-3m", "lattice_lengths_A": [4.112, 4.112, 4.112], "face": "(111)", "cells_in_the_ending": 1, "outer_planes_before_relaxing": "Au, Au at 2.4 Å", "note": "The lattice lengths are the unstrained crystal's, and the bare levels the strained film's.", "bare_work_function_eV": 5.31}, "fit": "4 cells of Au(111) on 1 of SnWO₄(010), with [1-21] along [001], in 27.7 Å² and 68 atoms; the film is strained by −1.1% and −4.3% in the plane and +3.6% along its normal", "values": {"electron_barrier_eV": 0.33, "hole_barrier_eV": 1.45, "work_of_separation_J_per_m2": 0.72, "shortest_distance_across_A": 2.74, "interface_dipole_eV": 1.22}, "standard_errors": {}, "definitions": {"electron_barrier_eV": "The substrate's conduction edge less the Fermi level.", "hole_barrier_eV": "The Fermi level less the substrate's valence edge.", "work_of_separation_J_per_m2": "The energy to part the interface into two relaxed slabs, with the film still strained.", "shortest_distance_across_A": "The shortest distance between an atom of the substrate and one of the film.", "interface_dipole_eV": "How far joining raises the film's levels against the substrate's, from where a common vacuum level puts them."}, "search": ["the learned potential PET-MAD, with D3's dispersion, relaxed 32 placings, and has a work of separation of 0.65 J/m² for this one", "SnWO₄ ends, before relaxing and in one cell of its face, in Sn, O₂ at 1.2 Å, O₂ at 2.4 Å, W₂ at 2.9 Å (the cut goes through a plane of Sn₂, and leaves it partly filled, with Sn)"], "other_endings": [], "bonding": "shortest distance across 2.74 Å (Au–Sn, the film's atom first); contacts within 1.17 times their covalent radii and 0.7 Å of both atoms' shortest: Au–Sn 10.8 per nm² at 2.74–2.82 Å", "structure": {"cell_A": [[4.98, 0.0, 0.0], [0.0, 5.564, 0.0], [0.0, 0.0, 48.0]], "symbols": "Sn O O O O W W O O O O Sn Sn O O O O W W O O O O Sn Sn O O O O W W O O O O Sn Sn O O O O W W O O O O Sn Au Au Au Au Au Au Au Au Au Au Au Au Au Au Au Au Au Au Au Au", "substrate_atoms": 48, "positions_from_the_learned_potential_A": [[3.76, 3.9, 6.66], [0.46, 4.72, 7.55], [4.38, 2.09, 7.51], [2.32, 0.75, 8.64], [2.75, 3.66, 8.59], [3.7, 1.72, 9.17], [1.23, 4.56, 9.21], [4.81, 0.43, 9.75], [0.26, 3.18, 9.78], [1.99, 5.02, 10.9], [2.98, 2.25, 10.84], [3.59, 4.17, 12.07], [1.39, 1.39, 12.07], [2.98, 0.55, 13.29], [2.0, 3.33, 13.29], [4.98, 4.86, 14.43], [0.0, 2.08, 14.43], [1.24, 3.68, 14.99], [3.73, 0.89, 14.99], [2.49, 4.86, 15.55], [2.49, 2.08, 15.55], [4.49, 0.55, 16.69], [0.49, 3.33, 16.69], [3.88, 4.17, 17.91], [1.1, 1.39, 17.91], [0.49, 5.01, 19.12], [4.49, 2.23, 19.12], [2.49, 0.7, 20.26], [2.49, 3.48, 20.26], [3.73, 1.89, 20.82], [1.24, 4.67, 20.82], [0.0, 0.7, 21.38], [4.98, 3.48, 21.38], [2.0, 5.01, 22.52], [2.98, 2.23, 22.52], [3.59, 4.17, 23.74], [1.39, 1.39, 23.74], [2.98, 0.56, 24.95], [2.02, 3.32, 25.01], [0.17, 5.14, 26.05], [4.74, 2.37, 26.06], [1.29, 3.86, 26.65], [3.75, 1.0, 26.62], [2.65, 4.85, 27.21], [2.27, 1.94, 27.3], [4.58, 0.79, 28.26], [0.57, 3.49, 28.3], [1.17, 1.72, 29.14], [0.55, 0.32, 41.34], [2.21, 0.32, 38.81], [1.38, 1.71, 36.35], [0.55, 0.31, 33.88], [2.24, 0.27, 31.2], [0.55, 3.1, 41.34], [2.21, 3.1, 38.81], [1.38, 4.49, 36.35], [0.55, 3.1, 33.9], [2.23, 3.11, 31.35], [3.04, 1.71, 41.34], [4.7, 1.71, 38.81], [3.87, 3.1, 36.35], [3.02, 1.71, 33.89], [4.65, 1.7, 31.5], [3.04, 4.49, 41.34], [4.7, 4.49, 38.81], [3.87, 0.32, 36.35], [3.02, 4.5, 33.83], [4.71, 4.48, 31.36]], "relaxed_positions_A": [[3.76, 3.9, 6.66], [0.46, 4.72, 7.55], [4.38, 2.09, 7.51], [2.32, 0.75, 8.64], [2.75, 3.66, 8.59], [3.7, 1.72, 9.17], [1.23, 4.56, 9.21], [4.81, 0.43, 9.75], [0.26, 3.18, 9.78], [1.99, 5.02, 10.9], [2.98, 2.25, 10.84], [3.59, 4.17, 12.07], [1.39, 1.39, 12.07], [2.98, 0.55, 13.29], [2.0, 3.33, 13.29], [4.98, 4.86, 14.43], [0.0, 2.08, 14.43], [1.24, 3.68, 14.99], [3.73, 0.89, 14.99], [2.49, 4.86, 15.55], [2.49, 2.08, 15.55], [4.49, 0.55, 16.69], [0.49, 3.33, 16.69], [3.88, 4.17, 17.91], [1.1, 1.39, 17.91], [0.49, 5.01, 19.12], [4.49, 2.23, 19.12], [2.49, 0.7, 20.26], [2.49, 3.48, 20.26], [3.73, 1.89, 20.82], [1.24, 4.67, 20.82], [0.0, 0.7, 21.38], [4.98, 3.48, 21.38], [2.0, 5.01, 22.52], [2.98, 2.23, 22.52], [3.59, 4.17, 23.74], [1.39, 1.39, 23.74], [2.98, 0.53, 24.93], [2.03, 3.29, 25.0], [0.15, 5.11, 26.03], [4.74, 2.35, 26.04], [1.28, 3.84, 26.64], [3.75, 0.99, 26.61], [2.62, 4.84, 27.22], [2.28, 1.93, 27.28], [4.58, 0.77, 28.24], [0.56, 3.45, 28.28], [1.17, 1.69, 29.15], [0.49, 0.34, 41.3], [2.15, 0.34, 38.77], [1.32, 1.73, 36.3], [0.49, 0.34, 33.88], [2.23, 0.3, 31.26], [0.49, 3.12, 41.3], [2.15, 3.12, 38.77], [1.32, 4.52, 36.3], [0.49, 3.13, 33.89], [2.21, 3.13, 31.35], [2.98, 1.73, 41.3], [4.64, 1.73, 38.77], [3.81, 3.12, 36.3], [2.96, 1.73, 33.87], [4.65, 1.74, 31.5], [2.98, 4.51, 41.3], [4.64, 4.51, 38.77], [3.81, 0.34, 36.3], [2.96, 4.53, 33.82], [4.7, 4.51, 31.36]], "largest_force_eV_per_A": 0.087}, "notes_on_the_results": {"known_limit": "Against measurements of liquid metals on crystals with a gap, this method's works of separation did worse than predicting no change. They are those of ideal, clean faces, and can be many times the measured ones, above all on diamond, SiC and nitrides. ", "warnings": ["SnWO₄'s bare levels, and so the dipole, are those of its partly filled plane, and may be far from a real surface's. So may the line-up, where the crystals hardly bond."]}, "run_times": ["structure search with the learned potential PET-MAD and D3 (68 atoms): 118 s on 16 vCPUs (Intel Xeon).", "r²SCAN+rVV10 potentials and edges of a bulk crystal in our DFT code (24 atoms): 9 s on 16 vCPUs (AMD EPYC).", "HSE06 band edges of a bulk crystal in our DFT code (24 atoms): 11 s on 60 vCPUs (AMD EPYC).", "r²SCAN+rVV10 relaxation of a slab in our DFT code, 3 runs (20 to 68 atoms): 41 to 340 s each on 16 vCPUs (AMD EPYC).", "r²SCAN+rVV10 single point of a slab in our DFT code, 3 runs (20 to 68 atoms): 63 to 456 s each on 16 vCPUs (AMD EPYC, Intel Xeon)."]}